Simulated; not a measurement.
{"reaction": "SiCl(CH3)3 + HI → SiClI(CH3)2 + CH4", "what": "Protolysis in the gas: the I of HI takes the place of CH3 on Si, and that leaves with its H.", "about": "One reaction of two uncharged molecules in the gas. The first is a precursor for atomic layer or chemical vapour deposition, a fragment of one or the product of its earlier exchanges, and the other a co-reactant, etchant, by-product or radical that it may meet. Such reactions run where doses overlap, and are only analogues of those on a surface. The reaction was listed by rule, so the same pair may react faster in another way, and its molecules may never have been made. Each is taken as a monomer, though some, such as BH3 and many of Al's, dimerise. Formulas show which atoms are joined, and no multiple bonds.", "method": {"program": "PySCF 2.15.1, in Gaussian basis sets with density fitting. Elements beyond Kr have scalar-relativistic core potentials, and lighter ones no relativity.", "search": "The learned potential OrbMol-v2 searched each molecule's shapes, conformers and spins. It sought the path from random guesses with the bonds half made, and by drawing the free molecules together, and followed each saddle down on both sides. Isomers of one complex are taken to interconvert freely.", "structures": "The lowest few forms of each molecule and the lowest path's saddles were relaxed in ωB97X-D3(BJ), in def2-TZVP with def2-SVP on C and H. So were that path's intermediates, and the reactants' complex and the deepest one where the potential binds them by over 34 kJ/mol, in one whole spin. That functional also gave the harmonic vibrations (by finite differences), the dipoles, the Mayer bond orders and the Hirshfeld charges, whose free atoms are spherical, spin-restricted Hartree–Fock ones.", "energies": "Single points on those structures in def2-TZVPD, with no counterpoise correction. ωB97M-V is the main method, and each molecule has the spin that is lowest in it. Open shells are unrestricted, and so is a singlet saddle, pair's complex or molecule with a partly filled d shell, where ωB97X-D3(BJ) finds that lower. Those states were tested for stability only in that functional, from which the others start. The d⁰ molecules of Cr, Ru and Os were tested too, unless a doubt says otherwise, but are taken as open shells only where all four functionals prefer that by 8 kJ/mol or more, since exact exchange favours it. Other singlet molecules are restricted and untested. r²SCAN has no exact exchange, and usually puts barriers too low. Spin–orbit coupling is left out, but for the levels of free O, OH and halogen atoms, which are from separate first-order PBE0 runs in our DFT code.", "CCSD(T)": "On restricted Hartree–Fock orbitals with a frozen core, in def2-TZVPP, plus MP2's change on going to def2-QZVPP. It isn't extrapolated to a complete basis. Transition metals' outer s and p shells, and the d shells of Ga to Br and In to I, are correlated in these valence bases with no counterpoise correction, which overbinds their saddles and complexes (by up to 26 kJ/mol, or 39%, in a few tests in MP2).", "thermal_terms": "Ideal gases at 1 bar, of rigid rotors with unscaled harmonic vibrations, each in one conformer. The entropy of modes under about 100 cm⁻¹ is damped by Grimme's formula. All the methods share these terms.", "rates": "Transition-state theory from the free reactants over each saddle, with Eckart's tunnelling. That is in series with their meeting, as hard spheres 5 Å across, and with the products' parting, by detailed balance with such a meeting (or for a single product, with its falling apart at kT/h). They're forward rates, in the limit of high pressure, with any complex in a steady state. An error of 10 kJ/mol changes one eightfold at 300 °C. The shared entropies' error can be tenfold too, and isn't in the spread."}, "known_errors": ["Against measurements on small molecules, ωB97M-V missed three of our five marks. Its reaction enthalpies are off by 7 kJ/mol on average (8%) in 27 cases with no transition metal, which passed, and by 20 (24%) in 14 with one, which missed. Its 16 rates of abstraction are off threefold on average, which passed. Its 12 other rates are off twentyfold, and their changes between like cases by 106%, which missed. The worst are its only two of transition metals: Ti(NMe2)4 with NH3 is ten million times too slow, for no known reason, and Fe(CO)4 with H2, which changes spin, 20,000 times too fast. Its 20 activation energies are off by 7 kJ/mol (42%), which missed. In that order CCSD(T), which lacks that Ti case, is off by 6%, 16%, elevenfold, eightfold and 21%. Four more cases have no calculated rate. Nearly all the rates are of silanes and germanes, and none is of Mo, W, Ru, Rh or Ir, nor of an exchange between centres, a silylation, an addition to an oxo or a transfer of O.", "In 47 random cases with a rate, most of them small, a separate search from other random starts gave one over ten times higher in 1 (2%), by 300,000 times, and over ten times lower in 2.", "DFT refines only the potential's lowest saddle for a stage, unless that fails. "], "molecules": {"SiCl(CH3)3": {"spin": "singlet", "reacting_bonds": ["Si–C 1.86 Å, order 1.15"], "charges_e": ["Si +0.39"], "dipole_D": 2.32, "symmetry_number": 3}, "HI": {"spin": "singlet", "reacting_bonds": ["H–I 1.61 Å, order 0.99"], "dipole_D": 0.51, "symmetry_number": 1}, "SiClI(CH3)2": {"spin": "singlet", "reacting_bonds": ["Si–I 2.43 Å, order 1.13"], "charges_e": ["Si +0.34"], "dipole_D": 2.46, "symmetry_number": 1}, "CH4": {"spin": "singlet", "reacting_bonds": ["H–C 1.10 Å, order 1.00"], "dipole_D": 0.0, "symmetry_number": 12}}, "reaction_enthalpy_at_298_K_kJ_mol": {"ωB97M-V": -79.0, "PW6B95-D3(BJ)": -85.9, "PBE0-D3(BJ)": -84.3, "r²SCAN-D4": -83.2, "CCSD(T)": -82.0, "range": "6.9 kJ/mol, 8% of their mean size", "signs": "agree"}, "of_which_zero_point_kJ_mol": 9.7, "reaction_entropy_at_298_K_J_mol_K": 1.9, "ωB97M-V_reaction_free_energy_at_1_bar_kJ_mol": {"100 °C": -79.6, "200 °C": -79.4, "300 °C": -79.1, "400 °C": -78.6}, "paths": [{"whole_spin": "singlet", "tries": 128, "path": "The lowest found. A lower one may exist.", "stages": [{"imaginary_mode_cm-1": "265i", "enthalpy_over_the_free_reactants_at_298_K_kJ_mol": {"ωB97M-V": 145.7, "PW6B95-D3(BJ)": 137.4, "PBE0-D3(BJ)": 128.0, "r²SCAN-D4": 131.2, "CCSD(T)": 154.0, "range": "26.0 kJ/mol, 19% of their mean size", "signs": "agree"}, "of_which_zero_point_kJ_mol": 9.1, "entropy_at_298_K_J_mol_K": -145.0, "parting": ["Si–C 2.13 Å, order 0.61", "H–I 2.15 Å, order 0.37"], "forming": ["Si–I 3.13 Å, order 0.32", "H–C 1.23 Å, order 0.51"], "other_bonds_between_the_two": ["Si–H 1.84 Å, order 0.18"], "charge_on_the_first_reactants_atoms_e": 0.32, "structure_Å": "C 0.00 0.00 0.00; H 1.09 0.04 -0.16; H -0.30 1.00 0.35; H -0.52 -0.24 -0.94; Si -0.39 -1.28 1.27; C 0.71 -2.64 1.87; H 1.75 -2.43 1.58; H 0.69 -2.70 2.97; H 0.38 -3.60 1.44; C -1.62 -0.51 2.83; H -1.94 -1.50 3.17; H -2.33 -0.04 2.14; H -1.56 0.14 3.73; Cl -2.04 -2.30 0.46; I 1.61 0.45 2.95; H -0.42 -0.23 2.77"}]}], "rates": {"°C": [100, 200, 300, 400], "log10_rate_constant_cm3_per_molecule_and_s": {"ωB97M-V": [-34.4, -30.0, -27.1, -25.0], "PW6B95-D3(BJ)": [-33.2, -29.1, -26.3, -24.4], "PBE0-D3(BJ)": [-31.9, -28.0, -25.4, -23.6], "r²SCAN-D4": [-32.4, -28.4, -25.7, -23.9], "CCSD(T)": [-35.6, -30.9, -27.8, -25.6], "range": [3.7, 2.9, 2.4, 2.0]}, "ωB97M-V_log10_chance_per_collision": [-24.9, -20.5, -17.6, -15.6], "ωB97M-V_limited_at_300_°C_by": "a saddle", "ωB97M-V_tunnelling_factor_at_the_highest_saddle": [1.0, 1.0, 1.0, 1.0]}, "run_times": ["search over shapes, conformers and spins, with the learned potential OrbMol-v2, 4 runs (2 to 14 atoms): 7 to 29 s each on 4 vCPUs (AMD EPYC, Intel Xeon).", "ωB97X-D3(BJ) relaxations and vibrations, and single points in four functionals, in PySCF, 2 runs (11 to 14 atoms): 279 to 387 s each on 8 vCPUs (AMD EPYC, Intel Xeon).", "ωB97X-D3(BJ) relaxations and vibrations, and single points in four functionals, in PySCF, 2 runs (2 to 5 atoms): 11 to 15 s each on 4 vCPUs (AMD EPYC).", "search for a reaction's path, with the learned potential OrbMol-v2, 2 runs (16 atoms): 364 to 460 s each on 16 vCPUs (AMD EPYC).", "ωB97X-D3(BJ) saddle search and vibrations, and single points in four functionals, in PySCF (16 atoms): 840 s on 8 vCPUs (AMD EPYC).", "CCSD(T) in a triple-zeta basis, and MP2 in that and a quadruple-zeta one, in PySCF, 3 runs (11 to 16 atoms): 504 to 3,127 s each on 16 vCPUs (AMD EPYC, Intel Xeon).", "CCSD(T) in a triple-zeta basis, and MP2 in that and a quadruple-zeta one, in PySCF, 2 runs (2 to 5 atoms): 5 to 7 s each on 4 vCPUs (AMD EPYC)."]}